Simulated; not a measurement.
{"formula": "Cu2Cr3HfS8", "space_group": "Pmna", "property": "orbital make-up of the electronic states", "method": {"name": "r²SCAN, with Löwdin's projections of the states", "program": "our DFT code", "known_error": "In our tests on 61 crystals, our DFT code and VASP agreed within 0.05 eV on a centre and 1 point on a share nine times in ten, but another choice of orbitals often changes a share by 10 to 60% of itself, and typically moves a centre by 0.1 eV, or by 0.3 for an early metal's d and 0.7 for a metal's p."}, "notes": ["Our DFT code projects the states on free atoms' orbitals, made orthogonal by Löwdin's method, and our own script averages over energy, so counts and shares are approximate.", "A shell's centre is the mean energy of the middle 80% of its filled states, over all its element's atoms, and its marks are the means around their 10% and 90% points. Its count includes its share of the bonds, so a formally empty shell has one too.", "Energies are from the Fermi level, and states are counted down to −12 eV, or −17 for Cr 3d, Hf 5d and S 3p. A shell may have gaps between its marks, so its centre is a mean and needn't be a level. Weight in a distant band can pull a mark far out, and the centre too.", "Densities of states are of both spins, and are converged to about 5%, except beside narrow peaks and in dips. Those at the Fermi level are averaged over about 0.1 eV, so beside a steep edge they take in its tail.", "The rest of the states lies in shells that aren't named, such as most elements' outer s, or in no orbital, as between the atoms. Most metals' empty p shells aren't projected on, so their neighbours' counts and shares take in part of that weight.", "These states are calculated without spin–orbit coupling, which would split Hf 5d.", "The remaining notes are on the crystal's structure and ground state.", "Without a U, r²SCAN can turn an insulating sulfide or selenide with moments into a metal, as r²SCAN did GaV₄S₈ in our tests, though most such metals had no gap in HSE06 either.", "r²SCAN can give a metal moments that are too large, or that the real one lacks, and can choose the wrong order."], "values": {"filled_shells": {"Cu 3d": {"electrons_per_atom": 9.6, "centre_eV": -2.04, "lower_mark_eV": -3.9, "upper_mark_eV": -0.8}, "Cr 3d": {"electrons_per_atom": 4.7, "centre_eV": -2.33, "lower_mark_eV": -5.5, "upper_mark_eV": -0.8}, "Hf 5d": {"electrons_per_atom": 2.6, "centre_eV": null, "lower_mark_eV": null, "upper_mark_eV": -1.3}, "S 3p": {"electrons_per_atom": 4.7, "centre_eV": -3.39, "lower_mark_eV": -5.3, "upper_mark_eV": -1.0}}, "states_at_the_fermi_level_per_eV_per_atom": 0.32, "mean_states_per_eV_per_atom_in_ranges_from_the_fermi_level": {"−1.5 to 0 eV": 0.89, "−0.3 to 0 eV": 0.38, "0 to 0.3 eV": 0.23, "0 to 1.5 eV": 0.076}, "shares_at_the_fermi_level_percent": {"S 3p": 56, "Cu 3d": 21, "Cr 3d": 19, "Hf 5d": 1, "the rest": 3}, "states_at_the_fermi_level_per_eV_per_atom_of_its_element": {"Cu 3d": 0.48, "Cr 3d": 0.28, "Hf 5d": 0.061, "S 3p": 0.31}}, "structure": {"cell": {"a": 7.101, "b": 7.036, "c": 9.983}, "sites": [["Cu", "4h", 0, 0.2369, 0.3737], ["Cr", "2a", 0, 0, 0], ["Cr", "4g", 0.25, 0.748, 0.25], ["Hf", "2d", 0, 0.5, 0], ["S", "4h", 0, 0.0215, 0.7603], ["S", "4h", 0, 0.488, 0.747], ["S", "8i", 0.2429, 0.2387, 0.9916]], "relaxed_in": "r²SCAN", "starting_structure": "a guess, made by putting other elements into another crystal's structure, and relaxing or resizing it with learned potentials"}, "ground_state": {"method": "r²SCAN", "program": "our DFT code", "energy_above_hull_meV_per_atom": 0, "magnetic_order": "ferromagnetic"}, "notes_on_the_results": {"notes": ["Part of Hf 5d lies far down, among the s bands, which pull its lower mark down to −12.6 eV, and can pull its centre too, which comes out at −4.48 eV, so neither is given as a value.", "Within 1.5 eV of the Fermi level the density of states, per eV and atom and averaged over about 0.1 eV, is highest (1.60) at −1.35 eV. It stays above half of that from −2.38 to −0.73 eV, which reaches beyond those 1.5 eV. Unaveraged, it is under 0.002, as in a gap or a very light band, from about +0.37 to +0.77 eV.", "The remaining notes are on the crystal's structure and ground state.", "The ground state's Fermi level lies about 0.4 eV below a gap of about 0.3 eV, with 2 holes between them for every 28 atoms."]}, "run_times": {"this_property": ["Our DFT code, r²SCAN single point with density of states (28 atoms, 100 k-points, 700-point k-mesh for the density of states, spin-polarised): 3.0 min on 16 vCPUs (AMD EPYC)."]}}